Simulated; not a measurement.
{"reaction": "TaBr5 + Si2H6 → Ta(SiH3)Br4 + SiH3Br", "what": "Silylation in the gas: Br on Ta changes places with SiH3 on the Si of Si2H6.", "about": "One reaction of two uncharged molecules in the gas. The first is a precursor for atomic layer or chemical vapour deposition, a fragment of one or the product of its earlier exchanges, and the other a co-reactant, etchant, by-product or radical that it may meet. Such reactions run where doses overlap, and are only analogues of those on a surface. The reaction was listed by rule, so the same pair may react faster in another way, and its molecules may never have been made. Each is taken as a monomer, though some, such as BH3 and many of Al's, dimerise. Formulas show which atoms are joined, and no multiple bonds.", "method": {"program": "PySCF 2.15.1, in Gaussian basis sets with density fitting. Elements beyond Kr have scalar-relativistic core potentials, and lighter ones no relativity.", "search": "The learned potential OrbMol-v2 searched each molecule's shapes, conformers and spins. It sought the path from random guesses with the bonds half made, and by drawing the free molecules together, and followed each saddle down on both sides. Isomers of one complex are taken to interconvert freely.", "structures": "The lowest few forms of each molecule and the lowest path's saddles were relaxed in ωB97X-D3(BJ), in def2-TZVP with def2-SVP on C and H. So were that path's intermediates, and the reactants' complex and the deepest one where the potential binds them by over 34 kJ/mol, in one whole spin. That functional also gave the harmonic vibrations (by finite differences), the dipoles, the Mayer bond orders and the Hirshfeld charges, whose free atoms are spherical, spin-restricted Hartree–Fock ones.", "energies": "Single points on those structures in def2-TZVPD, with no counterpoise correction. ωB97M-V is the main method, and each molecule has the spin that is lowest in it. Open shells are unrestricted, and so is a singlet saddle, pair's complex or molecule with a partly filled d shell, where ωB97X-D3(BJ) finds that lower. Those states were tested for stability only in that functional, from which the others start. The d⁰ molecules of Cr, Ru and Os were tested too, unless a doubt says otherwise, but are taken as open shells only where all four functionals prefer that by 8 kJ/mol or more, since exact exchange favours it. Other singlet molecules are restricted and untested. r²SCAN has no exact exchange, and usually puts barriers too low. Spin–orbit coupling is left out, but for the levels of free O, OH and halogen atoms, which are from separate first-order PBE0 runs in our DFT code.", "CCSD(T)": "On restricted Hartree–Fock orbitals with a frozen core, in def2-TZVPP, plus MP2's change on going to def2-QZVPP. It isn't extrapolated to a complete basis. Transition metals' outer s and p shells, and the d shells of Ga to Br and In to I, are correlated in these valence bases with no counterpoise correction, which overbinds their saddles and complexes (by up to 26 kJ/mol, or 39%, in a few tests in MP2).", "thermal_terms": "Ideal gases at 1 bar, of rigid rotors with unscaled harmonic vibrations, each in one conformer. The entropy of modes under about 100 cm⁻¹ is damped by Grimme's formula. All the methods share these terms."}, "known_errors": ["Against measurements on small molecules, ωB97M-V missed three of our five marks. Its reaction enthalpies are off by 7 kJ/mol on average (8%) in 27 cases with no transition metal, which passed, and by 20 (24%) in 14 with one, which missed. Its 16 rates of abstraction are off threefold on average, which passed. Its 12 other rates are off twentyfold, and their changes between like cases by 106%, which missed. The worst are its only two of transition metals: Ti(NMe2)4 with NH3 is ten million times too slow, for no known reason, and Fe(CO)4 with H2, which changes spin, 20,000 times too fast. Its 20 activation energies are off by 7 kJ/mol (42%), which missed. In that order CCSD(T), which lacks that Ti case, is off by 6%, 16%, elevenfold, eightfold and 21%. Four more cases have no calculated rate. Nearly all the rates are of silanes and germanes, and none is of Mo, W, Ru, Rh or Ir, nor of an exchange between centres, a silylation, an addition to an oxo or a transfer of O.", "In 47 random cases with a rate, most of them small, a separate search from other random starts gave one over ten times higher in 1 (2%), by 300,000 times, and over ten times lower in 2.", "DFT refines only the potential's lowest saddle for a stage, unless that fails. "], "molecules": {"TaBr5": {"spin": "singlet", "reacting_bonds": ["Ta–Br 2.46 Å, order 1.15"], "charges_e": ["Ta +0.48"], "dipole_D": 0.01, "symmetry_number": 6}, "Si2H6": {"spin": "singlet", "reacting_bonds": ["Si–Si 2.33 Å, order 0.95"], "charges_e": ["Si +0.20"], "dipole_D": 0.0, "symmetry_number": 6}, "Ta(SiH3)Br4": {"spin": "singlet", "reacting_bonds": ["Ta–Si 2.60 Å, order 0.97"], "charges_e": ["Ta +0.41"], "dipole_D": 0.57, "symmetry_number": 2}, "SiH3Br": {"spin": "singlet", "reacting_bonds": ["Si–Br 2.21 Å, order 1.13"], "charges_e": ["Si +0.31"], "dipole_D": 1.37, "symmetry_number": 3}}, "reaction_enthalpy_at_298_K_kJ_mol": {"ωB97M-V": 19.3, "PW6B95-D3(BJ)": 29.8, "PBE0-D3(BJ)": 30.2, "r²SCAN-D4": 37.9, "CCSD(T)": 27.5, "range": "18.6 kJ/mol, 64% of their mean size", "signs": "agree"}, "of_which_zero_point_kJ_mol": 2.9, "reaction_entropy_at_298_K_J_mol_K": 11.8, "ωB97M-V_reaction_free_energy_at_1_bar_kJ_mol": {"100 °C": 15.1, "200 °C": 14.4, "300 °C": 13.7, "400 °C": 13.1}, "paths": [{"whole_spin": "singlet", "tries": 192, "path": "The lowest found, which DFT didn't confirm whole, so it has no rate. A lower one may exist.", "stages": [{"no_saddle_in_DFT": "The potential has one between the reactants' complex and the products' complex. DFT converged one from it, but its descents didn't reach those minima.", "electronic_energy_of_the_potentials_saddle_over_the_free_reactants_kJ_mol": {"ωB97M-V": 122.4, "PW6B95-D3(BJ)": 102.3, "PBE0-D3(BJ)": 106.2, "r²SCAN-D4": 116.7, "range": "20.1 kJ/mol, 18% of their mean size", "signs": "agree"}}], "lowest_complexes_found": [{"what": "the reactants' complex", "enthalpy_over_the_free_reactants_at_298_K_kJ_mol": {"ωB97M-V": -20.5, "PW6B95-D3(BJ)": -27.6, "PBE0-D3(BJ)": -23.0, "r²SCAN-D4": -12.7, "range": "14.9 kJ/mol, 71% of their mean size", "signs": "agree"}, "entropy_at_298_K_J_mol_K": -149.3, "parting": ["Ta–Br 2.47 Å, order 1.13", "Si–Si 2.33 Å, order 0.93"], "forming": ["Ta–Si 3.38 Å, order 0.15", "Si–Br 3.59 Å, order 0.02"], "other_bonds_between_the_two": ["Ta–H 2.07 Å, order 0.24"], "charge_on_the_first_reactants_atoms_e": -0.04}]}], "run_times": ["search over shapes, conformers and spins, with the learned potential OrbMol-v2, 4 runs (5 to 9 atoms): 15 to 26 s each on 4 vCPUs (AMD EPYC, Intel Xeon).", "ωB97X-D3(BJ) relaxations and vibrations, and single points in four functionals, in PySCF, 2 runs (6 to 9 atoms): 1,524 to 1,615 s each on 8 vCPUs (AMD EPYC).", "ωB97X-D3(BJ) relaxations and vibrations, and single points in four functionals, in PySCF, 2 runs (5 to 8 atoms): 60 s each on 4 vCPUs (AMD EPYC).", "search for a reaction's path, with the learned potential OrbMol-v2, 2 runs (14 atoms): 248 to 481 s each on 16 vCPUs (AMD EPYC).", "ωB97X-D3(BJ) saddle search and vibrations, and single points in four functionals, in PySCF (14 atoms): 17,922 s on 16 vCPUs (AMD EPYC).", "ωB97X-D3(BJ) relaxation of a complex, its vibrations, and single points in four functionals, in PySCF (14 atoms): 2,961 s on 16 vCPUs (AMD EPYC).", "CCSD(T) in a triple-zeta basis, and MP2 in that and a quadruple-zeta one, in PySCF, 2 runs (6 to 9 atoms): 2,532 to 2,667 s each on 32 vCPUs (AMD EPYC).", "CCSD(T) in a triple-zeta basis, and MP2 in that and a quadruple-zeta one, in PySCF, 2 runs (5 to 8 atoms): 31 to 59 s each on 4 vCPUs (AMD EPYC)."]}